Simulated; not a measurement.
{"subject": "Diffusion of F along the Σ11 (113)[1-10] symmetric tilt boundary of Ir (fcc)", "series": ["Solutes and the host's own atoms diffusing along the Σ11 (113)[1-10] symmetric tilt boundary of Ir (fcc), in which the moving element changes", "Diffusion of F along grain boundaries of Ir (fcc), in which the boundary changes", "Diffusion of F along the Σ11 (113)[1-10] symmetric tilt boundary of metals, in which the host changes"], "method": "Plane-wave PAW r²SCAN, at a cutoff of 570 eV, with no spin–orbit coupling, zero-point energy, tunnelling or entropy. The periodic cell has 154 sites and one defect, 9.0 Å from its images. Its size is fixed, as are the atoms at its second boundary, 12.9 Å away. The perfect crystal's cell has 108 sites, and meshes that are about as dense. A learned potential proposed the defect's forms and the hops between them, some of several atoms at once, within about 4.5 Å of the boundary. An optimiser of ours then relaxed on r²SCAN's forces the forms that might be lowest, and the forms and saddles of the lowest routes, aiming at 0.03 eV/Å, on 4 k-points and with a Gaussian smearing of 0.25 eV. Those runs had no spin. It passed by those of the host's hops that the potential, corrected by the case's DFT results, put about 0.3 eV or more under their route's top. Hops in which atoms pass from site to site in a ring round the cell were left out. Each relaxed hop was traced from end to end, in steps that move no atom by more than about 1 Å, so a short one may have no points but its ends and its top. No frequencies were calculated. Each energy is a single point on 28 k-points, with a search for lower electronic states, extrapolated from a smearing of 0.15 eV. There the program solves a few k-points and interpolates to the rest, and the search's trials take a coarser mesh. The other methods are such single points on r²SCAN's deciding structures, on 28 k-points, scaled to their own volume of Ir: PBEsol (510 eV, lengths × 0.9959) and RPBE (510 eV, lengths × 1.011). Lengths, charges and moments are r²SCAN's. A route is a chain of hops that carries F on without end, at least partly along the named direction, and its migration barrier is its highest point over that defect's lowest form. A guest and its vacancy or extra atom travel together, within about half the cell's width, so routes on which they part are left out. Each activation energy counts from the lowest state in its own cell, so where the boundary binds the mover it can have a higher one than the crystal and still carry more. An activation energy adds the cost of forming that defect from the lowest state of F in the same cell, with the host's atoms taken from or given to the perfect crystal.", "known_errors": "In random cases without a gap, a second search, twice as hard and on another potential, changed the easiest direction's value by 0.03 eV on average (2% of the mean value), and by over 0.1 eV in 4 of 32, and the other direction's by 0.02 eV on average (1% of the mean value), and by over 0.1 eV in 3 of 32. In tests, mostly of metals' grain boundaries, a new search in a cell of about twice the area changed the easiest direction's value by 0.15 eV on average (8% of the mean value), and by over 0.1 eV in 7 of 12, and the other direction's by 0.13 eV on average (6% of the mean value), and by over 0.1 eV in 3 of 11. One ordered boundary or interface at 0 K isn't a real one, which is more disordered and has many routes.", "lab_check": "This sort missed its lab check, of activation energies in metals. Differences between guests in one metal were off by 0.41 eV, or 148% of their measured size. Differences between metals' self-diffusion were off by 0.50 eV, or 54% of their measured size. Most guests' measurements are of the triple product, which includes segregation, and were compared with the route's top over the guest in the perfect crystal. The median of three of our higher-energy boundaries stood for a polycrystal. Each was taken in its easiest direction, though a real polycrystal needs the harder ones too.", "clean_boundary": {"method": "r²SCAN", "crystal": "fcc", "sigma": 11, "disorientation_deg": 50.48, "energy_J_m2": 0.605, "excess_volume_A": 0.13, "work_of_separation_J_m2": 5.66, "roomiest_hole_radius_A": 2.08, "roomiest_hole_radius_in_the_bulk_A": 1.92, "repeat_in_coincidence_cells": 1, "found_by": "A search of 2,755 trials on interatomic potentials, ranked by the learned PET-MAD, varied the grains' slide, the boundary's number of atoms and its repeat, at the crystal's composition. r²SCAN relaxed the lowest candidates, and this is the lowest of those that ended soundly, or the simplest that ties with it."}, "in_the_perfect_crystal": [{"defect": "F on a site", "searched": {"PET-MAD": {"starts": 5, "forms": 2}, "r²SCAN": {"forms": 1}}, "forms": [{"form": "A", "F": {"neighbours_A": {"Ir": [2.34, 2.34, 2.34]}, "next_atom_beyond_those_A": 2.79, "Voronoi_volume_A3": 14.2, "from_the_nearest_Ir_site_A": 0.56, "Bader_charge_e": -0.66}, "over_the_lowest_form_eV": {"r²SCAN": 0.0}}], "lowest_form_over_the_lowest_state_of_F_here_eV": {"r²SCAN": 0.0, "PBEsol": 0.0, "RPBE": 0.0}}, {"defect": "F in place of Ir, with one Ir vacancy", "searched": {"PET-MAD": {"starts": 24, "forms": 6, "paths": 113}, "r²SCAN": {"forms": 1, "paths": 1, "further_tops_looked_at": 3}}, "forms": [{"form": "A", "F": {"neighbours_A": {"Ir": [2.09, 2.09]}, "next_atom_beyond_those_A": 2.74, "Voronoi_volume_A3": 17.2, "from_the_nearest_Ir_site_A": 1.43, "Bader_charge_e": -0.64}, "emptiest_Ir_site_before_it_was_emptied": {"neighbours_A": {"Ir": [2.72, 2.72, 2.72, 2.72, 2.72, 2.72, 2.72, 2.72, 2.72, 2.72, 2.72, 2.72]}, "next_atom_beyond_those_A": 3.84, "Voronoi_volume_A3": 14.2}, "nearest_atom_to_that_site_now_A": 1.43, "F_to_that_A": 1.43, "over_the_lowest_form_eV": {"r²SCAN": 0.0}}], "lowest_form_over_the_lowest_state_of_F_here_eV": {"r²SCAN": 0.3, "PBEsol": 0.64, "RPBE": 0.31}, "main_hops": [{"hop": 1, "between_forms": ["A", "A"], "atoms_that_move_A": [["Ir", 2.79], ["F", 1.5]], "F_at_the_top": {"neighbours_A": {"Ir": [2.04]}, "next_atom_beyond_those_A": 2.57, "Voronoi_volume_A3": 13.5, "Bader_charge_e": -0.67}, "top_over_its_two_ends_eV": {"r²SCAN": [2.64, 2.64]}, "top_over_the_lowest_form_eV": {"r²SCAN": 2.64}}], "lowest_route_in_any_direction": {"hops_in_a_repeat": 4, "repeat_A": 2.72, "highest_hop": 1, "migration_barrier_eV": {"r²SCAN": 2.64, "PBEsol": 2.63, "RPBE": 2.5}}}, {"defect": "F as an interstitial", "searched": {"PET-MAD": {"starts": 23, "forms": 2, "paths": 10}, "r²SCAN": {"forms": 1, "paths": 2, "further_tops_looked_at": 2}}, "forms": [{"form": "A", "F": {"neighbours_A": {"Ir": [2.01, 2.01, 2.01, 2.01]}, "next_atom_beyond_those_A": 3.17, "Voronoi_volume_A3": 11.3, "Bader_charge_e": -0.66}, "over_the_lowest_form_eV": {"r²SCAN": 0.0}}], "lowest_form_over_the_lowest_state_of_F_here_eV": {"r²SCAN": 2.28, "PBEsol": 2.54, "RPBE": 2.42}, "main_hops": [{"hop": 1, "between_forms": ["A", "A"], "atoms_that_move_A": [["F", 1.92]], "F_at_the_top": {"neighbours_A": {"Ir": [1.98, 2.0, 2.21, 2.22, 2.44, 2.45]}, "next_atom_beyond_those_A": 2.9, "Voronoi_volume_A3": 10.4, "Bader_charge_e": -0.69}, "top_over_its_two_ends_eV": {"r²SCAN": [1.59, 1.59]}, "top_over_the_lowest_form_eV": {"r²SCAN": 1.59}}], "lowest_route_in_any_direction": {"hops_in_a_repeat": 2, "repeat_A": 2.72, "highest_hop": 1, "migration_barrier_eV": {"r²SCAN": 1.59, "PBEsol": 1.3, "RPBE": 1.27}}}], "at_the_boundary": [{"defect": "F on a site", "searched": {"PET-MAD": {"starts": 20, "forms": 7}, "r²SCAN": {"forms": 2}}, "forms": [{"form": "A", "F": {"height_A": 0.61, "neighbours_A": {"Ir": [2.04, 2.13]}, "next_atom_beyond_those_A": 2.74, "Voronoi_volume_A3": 15.1, "from_the_nearest_Ir_site_A": 0.87, "Bader_charge_e": -0.65}, "over_the_lowest_form_eV": {"r²SCAN": 0.0}}], "lowest_form_over_the_lowest_state_of_F_here_eV": {"r²SCAN": 0.0, "PBEsol": 0.0, "RPBE": 0.0}}, {"defect": "F in place of Ir, with one Ir vacancy", "searched": {"PET-MAD": {"starts": 103, "forms": 80, "paths": 503}, "r²SCAN": {"forms": 6, "paths": 7, "further_tops_looked_at": 6}}, "forms": [{"form": "A", "F": {"height_A": 0.0, "neighbours_A": {"Ir": [2.0]}, "next_atom_beyond_those_A": 2.84, "Voronoi_volume_A3": 18.4, "from_the_nearest_Ir_site_A": 1.37, "Bader_charge_e": -0.64}, "emptiest_Ir_site_before_it_was_emptied": {"height_A": 1.29, "neighbours_A": {"Ir": [2.58, 2.67, 2.67, 2.67, 2.67, 2.68, 2.72, 2.72, 2.76, 2.76, 2.8]}, "next_atom_beyond_those_A": 3.75, "Voronoi_volume_A3": 14.6}, "nearest_atom_to_that_site_now_A": 1.38, "F_to_that_A": 1.38, "over_the_lowest_form_eV": {"r²SCAN": 0.0}}, {"form": "B", "F": {"height_A": 0.52, "neighbours_A": {"Ir": [2.05]}, "next_atom_beyond_those_A": 2.51, "Voronoi_volume_A3": 18.3, "from_the_nearest_Ir_site_A": 1.3, "Bader_charge_e": -0.66}, "emptiest_Ir_site_before_it_was_emptied": {"height_A": 0.0, "neighbours_A": {"Ir": [2.72, 2.72, 2.74, 2.74, 2.74, 2.74, 2.76, 2.76, 2.76, 2.76, 2.8, 2.8]}, "next_atom_beyond_those_A": 3.9, "Voronoi_volume_A3": 15.0}, "nearest_atom_to_that_site_now_A": 1.52, "F_to_that_A": 1.52, "over_the_lowest_form_eV": {"r²SCAN": 0.04}}, {"form": "C", "F": {"height_A": 0.92, "neighbours_A": {"Ir": [2.22, 2.23]}, "next_atom_beyond_those_A": 2.57, "Voronoi_volume_A3": 17.8, "from_the_nearest_Ir_site_A": 1.25, "Bader_charge_e": -0.66}, "emptiest_Ir_site_before_it_was_emptied": {"height_A": 2.34, "neighbours_A": {"Ir": [2.67, 2.67, 2.68, 2.72, 2.72, 2.74, 2.74, 2.74, 2.74, 2.74, 2.75, 2.75]}, "next_atom_beyond_those_A": 3.82, "Voronoi_volume_A3": 14.3}, "nearest_atom_to_that_site_now_A": 1.55, "F_to_that_A": 1.55, "over_the_lowest_form_eV": {"r²SCAN": 0.76}}, {"form": "D", "F": {"height_A": 0.02, "neighbours_A": {"Ir": [2.04, 2.04, 2.11]}, "next_atom_beyond_those_A": 3.08, "Voronoi_volume_A3": 16.8, "from_the_nearest_Ir_site_A": 1.76, "Bader_charge_e": -0.66}, "emptiest_Ir_site_before_it_was_emptied": {"height_A": 1.29, "neighbours_A": {"Ir": [2.58, 2.67, 2.67, 2.67, 2.67, 2.68, 2.72, 2.72, 2.76, 2.76, 2.8]}, "next_atom_beyond_those_A": 3.75, "Voronoi_volume_A3": 14.6}, "nearest_atom_to_that_site_now_A": 1.92, "F_to_that_A": 1.92, "over_the_lowest_form_eV": {"r²SCAN": 1.0}}, {"form": "E", "F": {"height_A": 0.61, "neighbours_A": {"Ir": [2.03, 2.12]}, "next_atom_beyond_those_A": 2.72, "Voronoi_volume_A3": 15.1, "from_the_nearest_Ir_site_A": 0.87, "Bader_charge_e": -0.65}, "emptiest_Ir_site_before_it_was_emptied": {"height_A": 1.29, "neighbours_A": {"Ir": [2.58, 2.67, 2.67, 2.67, 2.67, 2.68, 2.72, 2.72, 2.76, 2.76, 2.8]}, "next_atom_beyond_those_A": 3.75, "Voronoi_volume_A3": 14.6}, "nearest_atom_to_that_site_now_A": 2.51, "F_to_that_A": 3.32, "over_the_lowest_form_eV": {"r²SCAN": 1.09}}], "lowest_form_over_the_lowest_state_of_F_here_eV": {"r²SCAN": 0.6, "PBEsol": 0.76, "RPBE": 0.45}, "main_hops": [{"hop": 1, "between_forms": ["E", "D"], "atoms_that_move_A": [["F", 1.68]], "F_at_the_top": {"height_A": 0.72, "neighbours_A": {"Ir": [2.08, 2.29, 2.5, 2.63, 2.64]}, "next_atom_beyond_those_A": 3.0, "Voronoi_volume_A3": 15.0, "Bader_charge_e": -0.66}, "top_over_its_two_ends_eV": {"r²SCAN": [0.1, 0.19]}, "top_over_the_lowest_form_eV": {"r²SCAN": 1.19}}, {"hop": 2, "between_forms": ["E", "A"], "atoms_that_move_A": [["Ir", 2.67]], "Ir_at_the_top": {"height_A": 0.91, "neighbours_A": {"F": [2.06]}, "next_atom_beyond_those_A": 2.49, "Voronoi_volume_A3": 15.4, "Bader_charge_e": 0.32}, "top_over_its_two_ends_eV": {"r²SCAN": [1.09, 2.18]}, "top_over_the_lowest_form_eV": {"r²SCAN": 2.18}}, {"hop": 3, "between_forms": ["C", "one that isn't listed"], "atoms_that_move_A": [["Ir", 2.76], ["F", 1.85]], "F_at_the_top": {"height_A": 0.09, "neighbours_A": {"Ir": [2.13, 2.26, 2.33]}, "next_atom_beyond_those_A": 2.76, "Voronoi_volume_A3": 14.5, "Bader_charge_e": -0.66}, "top_over_the_lowest_form_eV": {"r²SCAN": 2.85}}, {"hop": 4, "between_forms": ["C", "B"], "atoms_that_move_A": [["Ir", 2.66], ["F", 1.35]], "F_at_the_top": {"height_A": 0.06, "neighbours_A": {"Ir": [2.01, 2.08]}, "next_atom_beyond_those_A": 2.83, "Voronoi_volume_A3": 16.0, "Bader_charge_e": -0.66}, "top_over_its_two_ends_eV": {"r²SCAN": [2.17, 2.89]}, "top_over_the_lowest_form_eV": {"r²SCAN": 2.93}}], "lowest_route_along_[1-10]": {"hops_in_a_repeat": 4, "repeat_A": {"[1-10]": 2.72, "[33-2]": 0.0}, "highest_hop": 2, "migration_barrier_eV": {"r²SCAN": 2.18, "PBEsol": 2.18, "RPBE": 2.06}}, "lowest_route_along_[33-2]": {"hops_in_a_repeat": 4, "repeat_A": {"[1-10]": 1.36, "[33-2]": 4.51}, "highest_hop": 4, "migration_barrier_eV": {"r²SCAN": 2.93, "PBEsol": 3.12, "RPBE": 2.8}}}, {"defect": "F as an interstitial", "searched": {"PET-MAD": {"starts": 62, "forms": 13, "paths": 113}, "r²SCAN": {"forms": 3, "paths": 5, "further_tops_looked_at": 2}}, "forms": [{"form": "A", "F": {"height_A": 0.0, "neighbours_A": {"Ir": [1.94, 1.94, 1.94]}, "next_atom_beyond_those_A": 2.95, "Voronoi_volume_A3": 12.3, "Bader_charge_e": -0.65}, "over_the_lowest_form_eV": {"r²SCAN": 0.0}}, {"form": "B", "F": {"height_A": 0.01, "neighbours_A": {"Ir": [2.09, 2.13, 2.14, 2.14, 2.15]}, "next_atom_beyond_those_A": 3.13, "Voronoi_volume_A3": 11.4, "Bader_charge_e": -0.68}, "over_the_lowest_form_eV": {"r²SCAN": 0.32}}, {"form": "C", "F": {"height_A": 0.91, "neighbours_A": {"Ir": [1.98, 2.04, 2.05, 2.11]}, "next_atom_beyond_those_A": 2.84, "Voronoi_volume_A3": 11.7, "Bader_charge_e": -0.67}, "over_the_lowest_form_eV": {"r²SCAN": 0.52}}], "lowest_form_over_the_lowest_state_of_F_here_eV": {"r²SCAN": 2.24, "PBEsol": 2.27, "RPBE": 2.24}, "main_hops": [{"hop": 1, "between_forms": ["A", "A"], "atoms_that_move_A": [["F", 2.73]], "F_at_the_top": {"height_A": 0.0, "neighbours_A": {"Ir": [2.21, 2.22, 2.27, 2.27, 2.28, 2.28]}, "next_atom_beyond_those_A": 2.66, "Voronoi_volume_A3": 10.5, "Bader_charge_e": -0.7}, "top_over_its_two_ends_eV": {"r²SCAN": [0.68, 0.68]}, "top_over_the_lowest_form_eV": {"r²SCAN": 0.68}}, {"hop": 2, "between_forms": ["A", "C"], "atoms_that_move_A": [["F", 2.42]], "F_at_the_top": {"height_A": 0.68, "neighbours_A": {"Ir": [1.96, 1.96, 2.01]}, "next_atom_beyond_those_A": 2.62, "Voronoi_volume_A3": 11.6, "Bader_charge_e": -0.67}, "top_over_its_two_ends_eV": {"r²SCAN": [0.78, 0.26]}, "top_over_the_lowest_form_eV": {"r²SCAN": 0.78}}, {"hop": 3, "between_forms": ["A", "B"], "atoms_that_move_A": [["F", 1.97]], "F_at_the_top": {"height_A": 0.0, "neighbours_A": {"Ir": [2.11, 2.11, 2.11, 2.11]}, "next_atom_beyond_those_A": 2.61, "Voronoi_volume_A3": 10.6, "Bader_charge_e": -0.7}, "top_over_its_two_ends_eV": {"r²SCAN": [0.83, 0.51]}, "top_over_the_lowest_form_eV": {"r²SCAN": 0.83}}, {"hop": 4, "between_forms": ["B", "C"], "atoms_that_move_A": [["F", 2.09]], "F_at_the_top": {"height_A": 1.23, "neighbours_A": {"Ir": [1.95, 2.0, 2.05]}, "next_atom_beyond_those_A": 2.48, "Voronoi_volume_A3": 11.0, "Bader_charge_e": -0.69}, "top_over_its_two_ends_eV": {"r²SCAN": [1.18, 0.98]}, "top_over_the_lowest_form_eV": {"r²SCAN": 1.5}}], "lowest_route_along_[1-10]": {"hops_in_a_repeat": 1, "repeat_A": {"[1-10]": 2.72, "[33-2]": 0.0}, "highest_hop": 1, "migration_barrier_eV": {"r²SCAN": 0.68, "PBEsol": 0.34, "RPBE": 0.44}}, "lowest_route_along_[33-2]": {"hops_in_a_repeat": 3, "repeat_A": {"[1-10]": 4.08, "[33-2]": 4.51}, "highest_hop": 4, "migration_barrier_eV": {"r²SCAN": 1.5, "PBEsol": 1.4, "RPBE": 1.32}}}], "result": {"in the perfect crystal": {"carried_in_r²SCAN_by": "F in place of Ir, with one Ir vacancy", "activation_energy_eV": {"r²SCAN": 2.94, "PBEsol": 3.27, "RPBE": 2.81}}, "along [1-10]": {"carried_in_r²SCAN_by": "F in place of Ir, with one Ir vacancy", "activation_energy_eV": {"r²SCAN": 2.78, "PBEsol": 2.6, "RPBE": 2.51}}, "along [33-2]": {"carried_in_r²SCAN_by": "F in place of Ir, with one Ir vacancy", "activation_energy_eV": {"r²SCAN": 3.53, "PBEsol": 3.67, "RPBE": 3.25}}, "segregation_energy_eV_negative_if_bound": {"r²SCAN": -1.23, "PBEsol": -1.09, "RPBE": -1.08}, "easiest_top_over_the_lowest_state_in_the_perfect_crystal_eV": {"r²SCAN": 1.55, "PBEsol": 1.51, "RPBE": 1.43}, "easiest_direction_less_the_perfect_crystal_eV": {"r²SCAN": -0.16, "PBEsol": -0.67, "RPBE": -0.3}, "agreement": "The methods agree on the sign. In r²SCAN, PBEsol and RPBE the activation energy is lower along the boundary. They span 0.51 eV, or 76% of the largest.", "with_the_segregation_energy_counted": {"about": "That difference plus the segregation energy is the change in the activation energy of the flux of F, while it's dilute and in equilibrium with the perfect crystal. A strongly bound one soon fills its sites, and then gains less.", "easiest_direction_less_the_perfect_crystal_eV": {"r²SCAN": -1.39, "PBEsol": -1.76, "RPBE": -1.37}, "agreement": "The methods agree on the sign. In r²SCAN, PBEsol and RPBE that flux has a lower activation energy along the boundary. They span 0.39 eV, or 22% of the largest."}, "log10_rates": {"about": "The common logarithm of (kT/h) exp(−E/kT), per second, with that activation energy as E. The prefactor is assumed, and entropies and correlation are left out, so it may be off by a few powers of ten.", "at_100_C": {"easiest direction": {"r²SCAN": -24.7, "PBEsol": -22.2, "RPBE": -21.0, "spread": 3.7}, "perfect crystal": {"r²SCAN": -26.8, "PBEsol": -31.3, "RPBE": -25.1, "spread": 6.2}}, "at_400_C": {"easiest direction": {"r²SCAN": -7.7, "PBEsol": -6.3, "RPBE": -5.6, "spread": 2.1}, "perfect crystal": {"r²SCAN": -8.9, "PBEsol": -11.3, "RPBE": -7.9, "spread": 3.4}}}}, "structures": {"of": "F in place of Ir, with one Ir vacancy, at the boundary, relaxed in r²SCAN", "cell_A": [[9.5158, -4.5086, 0.0], [0.0, 9.0173, 0.0], [0.0, 0.0, 25.7641]], "boundary_at_z_A": 12.88, "symbols": "Ir Ir Ir Ir Ir Ir Ir Ir Ir Ir Ir Ir Ir Ir Ir Ir Ir Ir Ir Ir Ir Ir Ir Ir Ir Ir Ir Ir Ir Ir Ir Ir Ir Ir Ir Ir Ir Ir Ir Ir Ir Ir Ir Ir Ir Ir Ir Ir Ir Ir Ir Ir Ir Ir Ir Ir Ir Ir Ir Ir Ir Ir Ir Ir Ir Ir Ir Ir Ir Ir Ir Ir Ir Ir Ir Ir Ir Ir Ir Ir Ir Ir Ir Ir Ir Ir Ir Ir Ir Ir Ir Ir Ir Ir Ir Ir Ir Ir Ir Ir Ir Ir Ir Ir Ir Ir Ir Ir Ir Ir Ir Ir Ir Ir Ir Ir Ir Ir Ir Ir Ir Ir Ir Ir Ir Ir Ir Ir Ir Ir Ir Ir Ir Ir Ir Ir Ir Ir Ir Ir Ir Ir Ir Ir Ir Ir Ir Ir Ir Ir Ir Ir F", "lowest_form_A": [[0.68, 2.23, 0.0], [2.04, 0.2, 1.29], [2.04, 0.2, 24.47], [2.04, 6.74, 0.0], [3.4, 4.71, 1.29], [3.4, 4.71, 24.47], [3.4, 2.23, 0.0], [4.76, 0.2, 1.29], [4.76, 0.2, 24.47], [4.76, 6.74, 0.0], [6.12, 4.71, 1.29], [6.12, 4.71, 24.47], [6.12, 2.23, 0.0], [7.48, 0.2, 1.29], [7.48, 0.2, 24.47], [7.48, 6.74, 0.0], [8.84, 4.71, 1.29], [8.84, 4.71, 24.47], [8.84, 2.23, 0.0], [10.2, 0.2, 1.29], [10.2, 0.2, 24.47], [2.04, 2.67, 2.35], [0.68, 0.62, 3.56], [3.4, 3.07, 4.7], [2.04, 1.03, 5.88], [2.04, 3.49, 7.04], [0.69, 1.44, 8.2], [3.38, 3.9, 9.37], [2.04, 1.88, 10.59], [3.37, 2.27, 12.88], [2.04, 1.88, 15.18], [3.38, 3.9, 16.39], [0.69, 1.44, 17.57], [2.04, 3.49, 18.72], [2.04, 1.03, 19.89], [3.4, 3.07, 21.06], [0.68, 0.62, 22.2], [2.04, 2.67, 23.42], [3.4, 7.18, 2.35], [2.04, 5.13, 3.56], [4.76, 7.58, 4.7], [3.4, 5.53, 5.88], [3.4, 7.99, 7.03], [2.04, 5.95, 8.23], [4.76, 8.4, 9.33], [3.4, 6.35, 10.54], [3.41, 8.81, 11.6], [4.74, 6.74, 12.88], [3.42, 8.8, 14.16], [3.4, 6.34, 15.22], [4.76, 8.4, 16.43], [2.04, 5.95, 17.53], [3.4, 7.99, 18.74], [3.4, 5.53, 19.88], [4.76, 7.58, 21.06], [2.04, 5.13, 22.2], [3.4, 7.18, 23.42], [4.76, 2.67, 2.35], [3.4, 0.62, 3.56], [6.11, 3.07, 4.72], [4.76, 1.02, 5.87], [4.75, 3.49, 7.04], [3.39, 1.44, 8.2], [6.11, 3.89, 9.34], [4.73, 1.86, 10.55], [4.74, 4.3, 11.6], [6.12, 2.27, 12.88], [4.74, 4.3, 14.16], [4.73, 1.86, 15.21], [6.11, 3.89, 16.43], [3.39, 1.44, 17.57], [4.75, 3.48, 18.73], [4.76, 1.02, 19.89], [6.11, 3.07, 21.05], [3.4, 0.62, 22.2], [4.76, 2.67, 23.42], [6.12, 7.18, 2.35], [4.76, 5.13, 3.56], [7.48, 7.58, 4.72], [6.12, 5.53, 5.88], [6.12, 7.99, 7.03], [4.76, 5.94, 8.2], [7.49, 8.4, 9.34], [6.12, 6.34, 10.55], [6.12, 8.82, 11.59], [7.48, 6.78, 12.88], [6.12, 8.82, 14.17], [6.12, 6.34, 15.22], [7.48, 8.4, 16.43], [4.76, 5.94, 17.56], [6.12, 7.99, 18.74], [6.12, 5.53, 19.89], [7.49, 7.58, 21.05], [4.76, 5.13, 22.2], [6.12, 7.18, 23.42], [7.48, 2.67, 2.35], [6.12, 0.62, 3.56], [8.84, 3.07, 4.7], [7.48, 1.02, 5.88], [7.48, 3.48, 7.02], [6.11, 1.43, 8.2], [8.84, 3.89, 9.33], [7.47, 1.84, 10.55], [7.47, 4.31, 11.59], [8.86, 2.24, 12.88], [7.48, 4.31, 14.17], [7.48, 1.84, 15.22], [8.84, 3.89, 16.43], [6.11, 1.42, 17.56], [7.48, 3.48, 18.74], [7.48, 1.02, 19.89], [8.84, 3.07, 21.06], [6.12, 0.62, 22.2], [7.48, 2.67, 23.41], [8.84, 7.18, 2.35], [7.48, 5.13, 3.56], [10.2, 7.58, 4.7], [8.84, 5.54, 5.87], [8.84, 8.0, 7.04], [7.49, 5.93, 8.2], [10.22, 8.4, 9.37], [8.86, 6.37, 10.55], [8.86, 8.81, 11.6], [10.23, 6.78, 12.88], [8.86, 8.81, 14.16], [8.86, 6.37, 15.21], [10.22, 8.4, 16.39], [7.49, 5.93, 17.56], [8.84, 7.99, 18.73], [8.84, 5.53, 19.89], [10.2, 7.58, 21.06], [7.48, 5.13, 22.2], [8.84, 7.18, 23.42], [10.2, 2.67, 2.35], [8.83, 0.62, 3.56], [11.55, 3.07, 4.7], [10.2, 1.02, 5.88], [10.19, 3.48, 7.02], [8.84, 1.43, 8.2], [11.56, 3.9, 9.35], [10.2, 1.84, 10.54], [10.18, 4.3, 11.6], [11.56, 2.28, 12.88], [10.19, 4.3, 14.16], [10.2, 1.84, 15.22], [11.56, 3.9, 16.42], [8.84, 1.43, 17.56], [10.2, 3.48, 18.74], [10.2, 1.02, 19.89], [11.56, 3.07, 21.06], [8.84, 0.62, 22.2], [10.2, 2.67, 23.42], [2.04, 4.79, 12.88]], "top_of_the_easiest_route_A": [[0.68, 2.23, 0.0], [2.04, 0.2, 1.29], [2.04, 0.2, 24.47], [2.04, 6.74, 0.0], [3.4, 4.71, 1.29], [3.4, 4.71, 24.47], [3.4, 2.23, 0.0], [4.76, 0.2, 1.29], [4.76, 0.2, 24.47], [4.76, 6.74, 0.0], [6.12, 4.71, 1.29], [6.12, 4.71, 24.47], [6.12, 2.23, 0.0], [7.48, 0.2, 1.29], [7.48, 0.2, 24.47], [7.48, 6.74, 0.0], [8.84, 4.71, 1.29], [8.84, 4.71, 24.47], [8.84, 2.23, 0.0], [10.2, 0.2, 1.29], [10.2, 0.2, 24.47], [2.04, 2.66, 2.35], [0.68, 0.61, 3.56], [3.4, 3.06, 4.7], [2.05, 1.01, 5.88], [2.05, 3.47, 7.05], [0.7, 1.42, 8.2], [3.4, 3.87, 9.39], [2.06, 1.83, 10.56], [3.44, 2.12, 12.85], [3.54, 4.5, 13.8], [2.05, 1.9, 15.19], [3.39, 3.92, 16.38], [0.68, 1.47, 17.57], [2.04, 3.51, 18.71], [2.04, 1.04, 19.9], [3.4, 3.08, 21.07], [0.68, 0.63, 22.2], [2.04, 2.68, 23.42], [3.4, 7.17, 2.35], [2.04, 5.12, 3.56], [4.76, 7.56, 4.7], [3.4, 5.52, 5.88], [3.4, 7.97, 7.03], [2.05, 5.92, 8.24], [4.76, 8.36, 9.33], [3.38, 6.28, 10.56], [3.42, 8.75, 11.59], [4.75, 6.73, 12.88], [3.4, 8.84, 14.18], [3.37, 6.45, 15.33], [4.75, 8.44, 16.44], [2.02, 5.98, 17.55], [3.39, 8.01, 18.75], [3.39, 5.55, 19.89], [4.76, 7.59, 21.06], [2.04, 5.14, 22.2], [3.4, 7.18, 23.42], [4.76, 2.66, 2.35], [3.4, 0.61, 3.56], [6.11, 3.06, 4.72], [4.76, 1.01, 5.87], [4.76, 3.46, 7.04], [3.4, 1.42, 8.2], [6.13, 3.86, 9.32], [4.76, 1.82, 10.54], [4.77, 4.24, 11.63], [6.14, 2.27, 12.89], [4.74, 1.9, 15.21], [6.1, 3.91, 16.41], [3.39, 1.48, 17.57], [4.75, 3.51, 18.73], [4.75, 1.04, 19.9], [6.11, 3.08, 21.06], [3.4, 0.63, 22.2], [4.76, 2.68, 23.42], [6.12, 7.18, 2.35], [4.76, 5.12, 3.56], [7.49, 7.57, 4.72], [6.13, 5.52, 5.88], [6.13, 7.97, 7.02], [4.76, 5.92, 8.21], [7.49, 8.37, 9.33], [6.13, 6.31, 10.54], [6.13, 8.78, 11.59], [7.47, 6.74, 12.9], [6.1, 8.82, 14.16], [6.1, 6.32, 15.21], [7.46, 8.4, 16.43], [4.76, 5.97, 17.55], [6.11, 8.01, 18.74], [6.11, 5.55, 19.89], [7.48, 7.59, 21.05], [4.76, 5.14, 22.2], [6.12, 7.18, 23.42], [7.48, 2.67, 2.35], [6.12, 0.61, 3.56], [8.84, 3.06, 4.7], [7.48, 1.0, 5.87], [7.49, 3.46, 7.01], [6.12, 1.4, 8.2], [8.85, 3.87, 9.34], [7.49, 1.81, 10.54], [7.46, 4.27, 11.6], [8.87, 2.23, 12.88], [7.46, 4.31, 14.17], [7.44, 1.87, 15.21], [8.83, 3.92, 16.43], [6.1, 1.46, 17.57], [7.47, 3.5, 18.74], [7.47, 1.04, 19.89], [8.83, 3.08, 21.05], [6.12, 0.63, 22.2], [7.48, 2.68, 23.41], [8.84, 7.17, 2.35], [7.48, 5.12, 3.56], [10.2, 7.57, 4.7], [8.85, 5.52, 5.87], [8.85, 7.97, 7.04], [7.49, 5.91, 8.2], [10.23, 8.38, 9.38], [8.87, 6.35, 10.55], [8.83, 8.79, 11.6], [10.26, 6.69, 12.86], [8.82, 8.84, 14.17], [8.85, 6.39, 15.21], [10.2, 8.43, 16.4], [7.48, 5.95, 17.56], [8.83, 8.02, 18.74], [8.84, 5.55, 19.9], [10.2, 7.59, 21.05], [7.48, 5.14, 22.2], [8.84, 7.18, 23.42], [10.2, 2.66, 2.35], [8.84, 0.61, 3.56], [11.56, 3.06, 4.7], [10.21, 1.01, 5.88], [10.2, 3.46, 7.03], [8.85, 1.41, 8.21], [11.56, 3.86, 9.34], [10.21, 1.81, 10.56], [10.19, 4.28, 11.6], [11.58, 2.32, 12.9], [10.18, 4.33, 14.18], [10.17, 1.87, 15.23], [11.54, 3.94, 16.44], [8.82, 1.44, 17.56], [10.19, 3.5, 18.74], [10.19, 1.04, 19.89], [11.55, 3.08, 21.06], [8.83, 0.63, 22.2], [10.19, 2.67, 23.42], [1.65, 4.36, 13.0]]}, "run_times": ["search for forms and paths on the learned potential PET-MAD, 20 runs (107 to 155 atoms): 2 to 555 s each on 8 vCPUs (AMD EPYC, Intel Xeon).", "search for forms and paths on the learned potential PET-MAD, 2 runs (153 to 155 atoms): 2,670 to 2,924 s each on 16 vCPUs (AMD EPYC).", "r²SCAN relaxations of forms, paths and saddles in the DFT code, 26 runs (153 to 155 atoms): 144 to 3,660 s each on 16 vCPUs (AMD EPYC, Intel Xeon).", "r²SCAN single point, with a search for lower electronic states, in the DFT code, 11 runs (108 to 154 atoms): 1,274 to 4,027 s each on 16 vCPUs (AMD EPYC, Intel Xeon).", "PBEsol stresses of the perfect crystal, for its lattice, in the DFT code (1 atoms): 5 s on 16 vCPUs (AMD EPYC).", "PBEsol single point, with a search for lower electronic states, in the DFT code, 12 runs (107 to 155 atoms): 24 to 49 s each on one H100.", "RPBE stresses of the perfect crystal, for its lattice, in the DFT code (1 atoms): 5 s on 16 vCPUs (AMD EPYC).", "RPBE single point, with a search for lower electronic states, in the DFT code, 12 runs (107 to 155 atoms): 27 to 44 s each on one H100.", "r²SCAN single point, with a search for lower electronic states, in the DFT code, 11 runs (107 to 155 atoms): 45 to 98 s each on one H100.", "r²SCAN single point, with a search for lower electronic states, in the DFT code, 2 runs (108 to 154 atoms): 49 to 67 s each on one H200.", "PBEsol single point, with a search for lower electronic states, in the DFT code, 2 runs (108 to 154 atoms): 22 to 29 s each on one H200.", "RPBE single point, with a search for lower electronic states, in the DFT code, 2 runs (108 to 154 atoms): 22 to 31 s each on one H200.", "r²SCAN relaxations of forms, paths and saddles in the DFT code, 9 runs (107 to 109 atoms): 158 to 3,020 s each on 8 vCPUs (AMD EPYC 9755, Intel Xeon).", "PBEsol single point, with a search for lower electronic states, in the DFT code (108 atoms): 143 s on 16 vCPUs (Intel Xeon).", "RPBE single point, with a search for lower electronic states, in the DFT code (108 atoms): 128 s on 16 vCPUs (AMD EPYC)."]}